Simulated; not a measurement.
{"reaction": "Rh(EtCp)(chd) + Al(CH3)3 → Rh(CH3)(chd) + Al(EtCp)(CH3)2", "what": "Exchange of ligands in the gas: EtCp on Rh changes places with CH3 on the Al of Al(CH3)3.", "abbreviations": {"EtCp": "ethylcyclopentadienyl, C7H9", "chd": "1,3-cyclohexadiene, C6H8"}, "about": "One reaction of two uncharged molecules in the gas. The first is a precursor for atomic layer or chemical vapour deposition, a fragment of one or the product of its earlier exchanges, and the other a co-reactant, etchant, by-product or radical that it may meet. Such reactions run where doses overlap, and are only analogues of those on a surface. The reaction was listed by rule, so the same pair may react faster in another way, and its molecules may never have been made. Each is taken as a monomer, though some, such as BH3 and many of Al's, dimerise. Formulas show which atoms are joined, and no multiple bonds.", "method": {"program": "PySCF 2.15.1, in Gaussian basis sets with density fitting. Elements beyond Kr have scalar-relativistic core potentials, and lighter ones no relativity.", "search": "The learned potential OrbMol-v2 searched each molecule's shapes, conformers and spins. It sought the path from random guesses with the bonds half made, and by drawing the free molecules together, and followed each saddle down on both sides. Isomers of one complex are taken to interconvert freely.", "structures": "The lowest few forms of each molecule and the lowest path's saddles were relaxed in ωB97X-D3(BJ), in def2-TZVP with def2-SVP on C and H. So were that path's intermediates, and the reactants' complex and the deepest one where the potential binds them by over 34 kJ/mol, in one whole spin. That functional also gave the harmonic vibrations (by finite differences), the dipoles, the Mayer bond orders and the Hirshfeld charges, whose free atoms are spherical, spin-restricted Hartree–Fock ones.", "energies": "Single points on those structures in def2-TZVPD, with no counterpoise correction. ωB97M-V is the main method, and each molecule has the spin that is lowest in it. Open shells are unrestricted, and so is a singlet saddle, pair's complex or molecule with a partly filled d shell, where ωB97X-D3(BJ) finds that lower. Those states were tested for stability only in that functional, from which the others start. The d⁰ molecules of Cr, Ru and Os were tested too, unless a doubt says otherwise, but are taken as open shells only where all four functionals prefer that by 8 kJ/mol or more, since exact exchange favours it. Other singlet molecules are restricted and untested. r²SCAN has no exact exchange, and usually puts barriers too low. Spin–orbit coupling is left out, but for the levels of free O, OH and halogen atoms, which are from separate first-order PBE0 runs in our DFT code.", "thermal_terms": "Ideal gases at 1 bar, of rigid rotors with unscaled harmonic vibrations, each in one conformer. The entropy of modes under about 100 cm⁻¹ is damped by Grimme's formula. All the methods share these terms.", "rates": "Transition-state theory from the free reactants over each saddle, with Eckart's tunnelling. That is in series with their meeting, as hard spheres 5 Å across, and with the products' parting, by detailed balance with such a meeting (or for a single product, with its falling apart at kT/h). They're forward rates, in the limit of high pressure, with any complex in a steady state. An error of 10 kJ/mol changes one eightfold at 300 °C. The shared entropies' error can be tenfold too, and isn't in the spread."}, "known_errors": ["Against measurements on small molecules, ωB97M-V missed three of our five marks. Its reaction enthalpies are off by 7 kJ/mol on average (8%) in 27 cases with no transition metal, which passed, and by 20 (24%) in 14 with one, which missed. Its 16 rates of abstraction are off threefold on average, which passed. Its 12 other rates are off twentyfold, and their changes between like cases by 106%, which missed. The worst are its only two of transition metals: Ti(NMe2)4 with NH3 is ten million times too slow, for no known reason, and Fe(CO)4 with H2, which changes spin, 20,000 times too fast. Its 20 activation energies are off by 7 kJ/mol (42%), which missed. In that order CCSD(T), which lacks that Ti case, is off by 6%, 16%, elevenfold, eightfold and 21%. Four more cases have no calculated rate. Nearly all the rates are of silanes and germanes, and none is of Mo, W, Ru, Rh or Ir, nor of an exchange between centres, a silylation, an addition to an oxo or a transfer of O.", "In 47 random cases with a rate, most of them small, a separate search from other random starts gave one over ten times higher in 1 (2%), by 300,000 times, and over ten times lower in 2.", "DFT refines only the potential's lowest saddle for a stage, unless that fails. "], "molecules": {"Rh(EtCp)(chd)": {"spin": "singlet", "reacting_bonds": ["Rh–C 2.21 Å, order 0.38; summed over that group's 5 donor atoms, 1.84"], "charges_e": ["Rh +0.33"], "dipole_D": 0.2, "symmetry_number": 1}, "Al(CH3)3": {"spin": "singlet", "reacting_bonds": ["Al–C 1.96 Å, order 1.05"], "dipole_D": 0.01, "symmetry_number": 6}, "Rh(CH3)(chd)": {"spin": "singlet", "reacting_bonds": ["Rh–C 2.03 Å, order 0.94"], "charges_e": ["Rh +0.31"], "dipole_D": 2.05, "symmetry_number": 1}, "Al(EtCp)(CH3)2": {"spin": "singlet", "reacting_bonds": ["Al–C 2.25 Å, order 0.43; summed over that group's 5 donor atoms, 1.87"], "charges_e": ["Al +0.48"], "dipole_D": 1.22, "symmetry_number": 1}}, "reaction_enthalpy_at_298_K_kJ_mol": {"ωB97M-V": 185.5, "PW6B95-D3(BJ)": 177.0, "PBE0-D3(BJ)": 182.2, "r²SCAN-D4": 181.3, "range": "8.5 kJ/mol, 5% of their mean size", "signs": "agree"}, "of_which_zero_point_kJ_mol": -1.1, "reaction_entropy_at_298_K_J_mol_K": 25.3, "ωB97M-V_reaction_free_energy_at_1_bar_kJ_mol": {"100 °C": 175.6, "200 °C": 172.3, "300 °C": 169.0, "400 °C": 165.5}, "paths": [{"whole_spin": "singlet", "tries": 92, "path": "The lowest found. A lower one may exist.", "stages": [{"saddle_between": "the reactants' complex and an intermediate with both the old and the new bonds, by descents in DFT", "imaginary_mode_cm-1": "117i", "enthalpy_over_the_free_reactants_at_298_K_kJ_mol": {"ωB97M-V": 55.1, "PW6B95-D3(BJ)": 44.4, "PBE0-D3(BJ)": 51.1, "r²SCAN-D4": 44.6, "range": "10.7 kJ/mol, 22% of their mean size", "signs": "agree"}, "of_which_zero_point_kJ_mol": 5.1, "entropy_at_298_K_J_mol_K": -204.8, "parting": ["Rh–C 2.24 Å, order 0.40; summed over that group's 5 donor atoms, 1.18", "Al–C 2.00 Å, order 0.94"], "forming": ["Rh–C 2.76 Å, order 0.17", "Al–C 2.42 Å, order 0.26; summed over that group's 5 donor atoms, 0.36"], "charge_on_the_first_reactants_atoms_e": 0.28, "structure_Å": "Rh 0.00 0.00 0.00; C -0.77 -1.71 -3.27; H -1.25 -0.74 -3.50; H -0.69 -2.27 -4.22; H 0.24 -1.50 -2.90; C -1.58 -2.50 -2.24; H -1.09 -3.47 -2.05; H -2.57 -2.75 -2.66; C -1.77 -1.80 -0.92; C -2.08 -0.42 -0.73; H -2.30 0.31 -1.52; C -2.15 -0.17 0.68; H -2.50 0.75 1.15; C -1.98 -1.43 1.34; H -2.19 -1.61 2.40; C -1.78 -2.42 0.35; H -1.58 -3.47 0.54; C 0.96 1.68 0.71; H 0.97 1.91 1.78; C 1.93 0.83 0.11; H 2.70 0.34 0.71; C 1.66 0.48 -1.24; H 2.25 -0.35 -1.66; C 1.19 1.51 -2.25; H 0.74 0.98 -3.11; H 2.06 2.06 -2.64; C 0.16 2.46 -1.61; H 0.51 3.51 -1.62; H -0.79 2.44 -2.17; C -0.12 2.05 -0.17; H -0.98 2.54 0.30; Al 0.23 -1.87 2.22; C -0.28 -3.50 3.21; H -1.03 -3.30 4.00; H 0.62 -3.89 3.73; H -0.67 -4.32 2.59; C 1.35 -2.33 0.63; H 1.19 -3.42 0.55; H 1.16 -1.97 -0.40; H 2.42 -2.15 0.83; C 0.66 -0.36 3.42; H -0.11 0.43 3.41; H 0.75 -0.71 4.46; H 1.62 0.13 3.17"}, {"no_barrier": "On the potential the free products can fall together into an intermediate with both the old and the new bonds with no barrier. ωB97X-D3(BJ) single points at 16 places on that approach, from +9 to -132 kJ/mol over those molecules in their lowest spins, show none over 4 kJ/mol, though one between two of them wouldn't show, and that functional and basis tend to bind more than ωB97M-V does."}], "lowest_complexes_found": [{"what": "the reactants' complex", "enthalpy_over_the_free_reactants_at_298_K_kJ_mol": {"ωB97M-V": -30.3, "PW6B95-D3(BJ)": -34.9, "PBE0-D3(BJ)": -26.0, "r²SCAN-D4": -24.1, "range": "10.8 kJ/mol, 37% of their mean size", "signs": "agree"}, "entropy_at_298_K_J_mol_K": -193.8, "parting": ["Rh–C 2.21 Å, order 0.42; summed over that group's 5 donor atoms, 1.89", "Al–C 1.97 Å, order 1.07"], "forming": ["Rh–C 3.84 Å, order 0.00", "Al–C 2.98 Å, order 0.07; summed over that group's 5 donor atoms, 0.13"], "charge_on_the_first_reactants_atoms_e": 0.23}]}], "rates": {"°C": [100, 200, 300, 400], "log10_rate_constant_cm3_per_molecule_and_s": {"ωB97M-V": [-34.2, -28.6, -24.9, -22.3], "PW6B95-D3(BJ)": [-33.0, -27.7, -24.2, -21.7], "PBE0-D3(BJ)": [-33.7, -28.2, -24.6, -22.1], "r²SCAN-D4": [-33.6, -28.1, -24.6, -22.0], "range": [1.2, 0.9, 0.7, 0.6]}, "ωB97M-V_log10_chance_per_collision": [-24.7, -19.1, -15.5, -12.9], "ωB97M-V_limited_at_300_°C_by": "the products' parting, so this is only a ceiling, and the need to line up can make the real rate far lower", "ωB97M-V_tunnelling_factor_at_the_highest_saddle": [1.0, 1.0, 1.0, 1.0]}, "run_times": ["search over shapes, conformers and spins, with the learned potential OrbMol-v2, 2 runs (25 to 31 atoms): 121 to 333 s each on 16 vCPUs (AMD EPYC).", "ωB97X-D3(BJ) relaxations and vibrations, and single points in four functionals, in PySCF (31 atoms): 4,658 s on 16 vCPUs (AMD EPYC).", "search over shapes, conformers and spins, with the learned potential OrbMol-v2, 2 runs (13 to 19 atoms): 26 to 56 s each on 4 vCPUs (AMD EPYC, Intel Xeon).", "ωB97X-D3(BJ) relaxations and vibrations, and single points in four functionals, in PySCF (13 atoms): 320 s on 4 vCPUs (AMD EPYC).", "ωB97X-D3(BJ) relaxations and vibrations, and single points in four functionals, in PySCF, 2 runs (19 to 25 atoms): 1,429 to 1,921 s each on 8 vCPUs (AMD EPYC).", "search for a reaction's path, with the learned potential OrbMol-v2 (44 atoms): 3,245 s on 16 vCPUs (AMD EPYC).", "ωB97X-D3(BJ) saddle search and vibrations, and single points in four functionals, in PySCF (44 atoms): 24,061 s on 32 vCPUs (AMD EPYC).", "ωB97X-D3(BJ) single points along a path, in PySCF (44 atoms): 3,112 s on 32 vCPUs (AMD EPYC).", "ωB97X-D3(BJ) relaxation of a complex, its vibrations, and single points in four functionals, in PySCF, 2 runs (44 atoms): 8,716 to 9,885 s each on 32 vCPUs (AMD EPYC, Intel Xeon)."]}